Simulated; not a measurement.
{"formula": "Cs2MoAs2O9", "space_group": "P-1", "property": "orbital make-up of the electronic states", "method": {"name": "r²SCAN, with Löwdin's projections of the states", "program": "our DFT code", "known_error": "In our tests on 61 crystals, our DFT code and VASP agreed within 0.05 eV on a centre and 1 point on a share nine times in ten, but another choice of orbitals often changes a share by 10 to 60% of itself, and typically moves a centre by 0.1 eV, or by 0.3 for an early metal's d and 0.7 for a metal's p."}, "notes": ["Our DFT code projects the states on free atoms' orbitals, made orthogonal by Löwdin's method, and our own script averages over energy, so counts and shares are approximate.", "A shell's centre is the mean energy of the middle 80% of its filled states, over all its element's atoms, and its marks are the means around their 10% and 90% points. Its count includes its share of the bonds, so a formally empty shell has one too.", "What a shell has below the lowest energy that is counted, as in the 2s bands of N, O and F, is left out, so its count can be short.", "Energies are from the valence-band top, and states are counted down to −12 eV, or −17 for Cs 5p and As 4s. A shell may have gaps between its marks, so its centre is a mean and needn't be a level. Weight in a distant band can pull a mark far out, and the centre too.", "The shares of the highest filled and the lowest empty state are means over any states that are degenerate with them. Those within 0.3 eV can differ, since a flatter band nearby can outweigh that state.", "The rest of the states lies in shells that aren't named, such as most elements' outer s, or in no orbital, as between the atoms. Most metals' empty p shells aren't projected on, so their neighbours' counts and shares take in part of that weight.", "The empty d shell of Cs isn't projected on, so the other atoms' shares take in part of that weight.", "These states are calculated without spin–orbit coupling, which would split Cs 5p.", "The remaining notes are on the crystal's structure and ground state.", "In a wide-gap oxide of Ti, V, Nb, Ta, Mo or W, the gap in r²SCAN is typically 0 to 15% below the measured edge of absorption, by our tests."], "values": {"filled_shells": {"Cs 5p": {"electrons_per_atom": 6.0, "centre_eV": -5.54, "lower_mark_eV": -5.9, "upper_mark_eV": -4.3}, "Mo 4d": {"electrons_per_atom": 3.4, "centre_eV": -3.87, "lower_mark_eV": -5.8, "upper_mark_eV": -2.3}, "As 4s": {"electrons_per_atom": 0.5, "centre_eV": -8.23, "lower_mark_eV": -9.4, "upper_mark_eV": -5.4}, "As 4p": {"electrons_per_atom": 1.2, "centre_eV": -4.32, "lower_mark_eV": -6.6, "upper_mark_eV": -1.7}, "O 2p": {"electrons_per_atom": 4.9, "centre_eV": -2.04, "lower_mark_eV": -5.5, "upper_mark_eV": -0.3}}, "shares_within_0.3_eV_of_the_valence_band_top_percent": {"O 2p": 97, "As 4p": 1, "the rest": 2}, "shares_within_0.3_eV_of_the_conduction_band_bottom_percent": {"Mo 4d": 58, "O 2p": 31, "As 4s": 3, "As 4p": 2, "the rest": 6}, "shares_of_the_highest_filled_state_percent": {"O 2p": 97, "the rest": 3}, "shares_of_the_lowest_empty_state_percent": {"Mo 4d": 58, "O 2p": 29, "As 4s": 4, "As 4p": 2, "the rest": 7}}, "structure": {"cell": {"a": 7.639, "b": 8.016, "c": 9.058, "alpha": 77.48, "beta": 70.37, "gamma": 88.28}, "sites": [["Cs", "2i", 0.1754, 0.3127, 0.3747], ["Cs", "2i", 0.2557, 0.4285, 0.8413], ["Mo", "2i", 0.2302, 0.9283, 0.7542], ["As", "2i", 0.1698, 0.8375, 0.1388], ["As", "2i", 0.3539, 0.8224, 0.4024], ["O", "2i", 0.0457, 0.7809, 0.8401], ["O", "2i", 0.0501, 0.1405, 0.7448], ["O", "2i", 0.214, 0.6405, 0.1203], ["O", "2i", 0.2252, 0.984, 0.9596], ["O", "2i", 0.2347, 0.9514, 0.5274], ["O", "2i", 0.2682, 0.6248, 0.4695], ["O", "2i", 0.3139, 0.9235, 0.2231], ["O", "2i", 0.4166, 0.8005, 0.7294], ["O", "2i", 0.4151, 0.1556, 0.6474]], "relaxed_in": "r²SCAN", "starting_structure": "a guess, made by putting other elements into another crystal's structure, and relaxing or resizing it with learned potentials"}, "ground_state": {"method": "r²SCAN", "program": "our DFT code", "energy_above_hull_meV_per_atom": 0, "magnetic_order": "none"}, "notes_on_the_results": {"notes": ["The highest energy at which Cs 5p holds most of the states is −5.28 eV, with no empty range between that and the next filled states."]}, "run_times": {"this_property": ["Our DFT code, r²SCAN single point with density of states (28 atoms, 48 k-points, 392-point k-mesh for the density of states): 1.7 min on 16 vCPUs (Intel Xeon)."]}}